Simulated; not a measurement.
{"series": "Sn clusters on bare ZrN(100)", "what_changes": "the number of atoms", "about": "These values are gathered from the members' own records, and the series may have further members that aren't given here. A pair of members is compared in the methods that have both. The methods disagree on it if two put it in opposite orders, each by more than any stated margin, and it's otherwise too close to tell if one is within that margin. Signs are counted likewise. A percentage is null where the mean size is within the margin. Agreement between methods doesn't show that they're right.", "quantities": [{"quantity": "binding of the last atom, against a lone adatom, in eV", "methods_and_checks": ["Slab DFT in our DFT code, on the lowest flat and heaped clusters that a search with learned potentials and DFT found. Each semilocal method relaxed those, and any hybrid's or VASP's values are single points. A positive binding is a gain. One that breaks or much stretches a bond of the slab counts as reacted, and is used only where no other was found, or where most clusters react. A cluster is heaped if an atom sits on top of others, or stands over 1.2 Å above one and clearly further from the slab, so an upright one counts. Any other is called flat, and can be tilted, puckered or even three-dimensional. Either may be a saddle. This method missed our own marks against measurements. In r²SCAN+rVV10, dimers' binding on metals had a median error of 47% (0.09 eV; always guessing the measured median gives 34%), too strong in 6 of 14, with the right sign in 10 of 11 changes over 0.1 eV. Lone atoms' binding, nearly all on metals, had a median error of 26% (0.53 eV; always guessing the measured median gives 15%), too strong in 21 of 26, with the right sign in 48 of 62 changes over 0.1 eV. Whether the flat cluster of six is the lower gave the observed wetting in 50 of 59 pairs, and wrongly said 'wets' in 9 and 'does not wet' in 0, while guessing that metals alone are wetted gets 50. No nitride, silica or passivated face was among these. The search can miss a form's lowest cluster, and the slab, its mesh or a sheet's cell can be too small. A search of twice the effort from another seed, on 25 random pairs whose surface mostly stays intact, ended over 0.1 eV lower for 8 of 129 structures and as much higher for 1 (by at most 1.2 eV, or 11% of that one's binding against free atoms). It found 6 forms that the first hadn't, and missed 3. With a denser mesh (and a metal one layer thicker) or a wider sheet, the binding per atom of 12 clusters of four against free atoms moved by at most 0.09 eV (2%). Heaped less flat moved by at most 0.11 eV (10% of its mean size), but for one case whose new search missed the lowest heap, by 2.0 eV."], "members": [{"member": "2 atoms", "note": "Its own record lists doubts.", "r²SCAN+rVV10": -0.32, "RPBE": -0.1, "PBEsol": 0.05}, {"member": "3 atoms", "note": "Its own record lists doubts.", "r²SCAN+rVV10": -0.23, "RPBE": -0.13, "PBEsol": -0.03}, {"member": "4 atoms", "note": "Its own record lists doubts.", "r²SCAN+rVV10": -0.33, "RPBE": -0.18, "PBEsol": -0.05}, {"member": "5 atoms", "note": "Its own record lists doubts.", "r²SCAN+rVV10": -0.11, "RPBE": 0.05, "PBEsol": -0.1}, {"member": "6 atoms", "note": "Its flat form's atoms differ in height by 1.1 Å, so that form isn't a level layer. Its own record lists doubts.", "r²SCAN+rVV10": -0.63, "RPBE": -0.29, "PBEsol": -0.47}], "agreement": {"margin": 0.05, "all methods": {"on_each_member's_sign": {"agree": 1, "disagree": 0, "too_close_to_tell": 4}, "on_each_pair's_order": {"agree": 4, "disagree": 3, "too_close_to_tell": 3}}, "RPBE against r²SCAN+rVV10": {"on_each_member's_sign": {"agree": 4, "disagree": 0, "too_close_to_tell": 1}, "on_each_pair's_order": {"agree": 7, "disagree": 0, "too_close_to_tell": 3}, "mean_difference": 0.194, "mean_absolute_difference_as_percent_of_the_mean_size": 59.9, "mean_absolute_difference_in_changes_between_members_as_percent_of_their_mean_size": 48.2}, "PBEsol against r²SCAN+rVV10": {"on_each_member's_sign": {"agree": 2, "disagree": 0, "too_close_to_tell": 3}, "on_each_pair's_order": {"agree": 4, "disagree": 3, "too_close_to_tell": 3}, "mean_difference": 0.204, "mean_absolute_difference_as_percent_of_the_mean_size": 63.0, "mean_absolute_difference_in_changes_between_members_as_percent_of_their_mean_size": 73.7}}}, {"quantity": "heaped less flat, for the whole cluster (positive if flat is lower), in eV", "methods_and_checks": ["Slab DFT in our DFT code, on the lowest flat and heaped clusters that a search with learned potentials and DFT found. Each semilocal method relaxed those, and any hybrid's or VASP's values are single points. A positive binding is a gain. One that breaks or much stretches a bond of the slab counts as reacted, and is used only where no other was found, or where most clusters react. A cluster is heaped if an atom sits on top of others, or stands over 1.2 Å above one and clearly further from the slab, so an upright one counts. Any other is called flat, and can be tilted, puckered or even three-dimensional. Either may be a saddle. This method missed our own marks against measurements. In r²SCAN+rVV10, dimers' binding on metals had a median error of 47% (0.09 eV; always guessing the measured median gives 34%), too strong in 6 of 14, with the right sign in 10 of 11 changes over 0.1 eV. Lone atoms' binding, nearly all on metals, had a median error of 26% (0.53 eV; always guessing the measured median gives 15%), too strong in 21 of 26, with the right sign in 48 of 62 changes over 0.1 eV. Whether the flat cluster of six is the lower gave the observed wetting in 50 of 59 pairs, and wrongly said 'wets' in 9 and 'does not wet' in 0, while guessing that metals alone are wetted gets 50. No nitride, silica or passivated face was among these. The search can miss a form's lowest cluster, and the slab, its mesh or a sheet's cell can be too small. A search of twice the effort from another seed, on 25 random pairs whose surface mostly stays intact, ended over 0.1 eV lower for 8 of 129 structures and as much higher for 1 (by at most 1.2 eV, or 11% of that one's binding against free atoms). It found 6 forms that the first hadn't, and missed 3. With a denser mesh (and a metal one layer thicker) or a wider sheet, the binding per atom of 12 clusters of four against free atoms moved by at most 0.09 eV (2%). Heaped less flat moved by at most 0.11 eV (10% of its mean size), but for one case whose new search missed the lowest heap, by 2.0 eV."], "members": [{"member": "3 atoms", "note": "Its own record lists doubts.", "r²SCAN+rVV10": 0.56, "RPBE": 0.24, "PBEsol": 0.59}, {"member": "4 atoms", "note": "Its own record lists doubts.", "r²SCAN+rVV10": 0.37, "RPBE": 0.09, "PBEsol": 0.39}, {"member": "5 atoms", "note": "Its own record lists doubts.", "r²SCAN+rVV10": 0.59, "RPBE": 0.33, "PBEsol": 0.37}, {"member": "6 atoms", "note": "Its flat form's atoms differ in height by 1.1 Å, so that form isn't a level layer. Its own record lists doubts.", "r²SCAN+rVV10": 0.31, "RPBE": 0.3, "PBEsol": 0.06}], "agreement": {"margin": 0.05, "all methods": {"on_each_member's_sign": {"agree": 4, "disagree": 0}, "on_each_pair's_order": {"agree": 1, "disagree": 3, "too_close_to_tell": 2}}, "RPBE against r²SCAN+rVV10": {"on_each_member's_sign": {"agree": 4, "disagree": 0}, "on_each_pair's_order": {"agree": 2, "disagree": 2, "too_close_to_tell": 2}, "mean_difference": -0.218, "mean_absolute_difference_as_percent_of_the_mean_size": 47.5, "mean_absolute_difference_in_changes_between_members_as_percent_of_their_mean_size": 92.2}, "PBEsol against r²SCAN+rVV10": {"on_each_member's_sign": {"agree": 4, "disagree": 0}, "on_each_pair's_order": {"agree": 4, "disagree": 0, "too_close_to_tell": 2}, "mean_difference": -0.105, "mean_absolute_difference_as_percent_of_the_mean_size": 28.4, "mean_absolute_difference_in_changes_between_members_as_percent_of_their_mean_size": 104.9}}}]}